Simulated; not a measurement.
{"material": "R-3m KLaS₂(10-14) on P3₁21 B₂O₃(01-11)", "family": "junctions of semiconductors and insulators", "design": {"substrate": "B2O3", "film": "KLaS2", "fit": 1}, "method": "One abrupt interface between two stoichiometric slabs in vacuum, at 0 K, with the film strained to the substrate. Indices are on the axes of each space group's standard setting. Each crystal was relaxed beforehand in r²SCAN+rVV10 in VASP. The learned potential PET-MAD ranked its faces and endings, and with D3 chose the arrangement, and but for magnetic metals and some other magnets set the film's thinning and inner displacements and each slab's far face, which DFT holds as they are. r²SCAN+rVV10 in our DFT code (PAW, 480 eV, dipole correction) relaxed up to 6 Å on each side of the interface, and the same atoms of each slab alone, for up to three pairs of endings. The values are those of the pair with the highest work of separation less the cost of its two cuts, which is the potential's less what the bare slabs gain in DFT. Band edges are those of the unstrained bulk crystals in HSE06, plus any spin–orbit shift from r²SCAN in VASP, lined up by the atoms' potentials in each slab's middle, and followed to the interface along any field there.", "check_against_measurements": {"summary": "The valence offsets were compared with published measurements on 103 pairs, whatever face was measured, and the conduction offsets on 40, many of them derived from measured gaps. They were 0.91 and 0.93 eV off (root mean square). Half of the valence offsets were within 0.38 eV, but 19 missed by over 1 eV, and the worst by 3.9 eV. Sorted afterwards, those with a face that is said to be made neutral by a partly filled plane, or with a warning of a field, did no better than predicting no change, and those with a gap of over 6 eV were about 1.2 eV off. The work and the dipole are unchecked. About a fifth of the library was added after this comparison: most of its magnets, ordered alloys and semimetals, every crystal of over 24 atoms, and those with Pr, Nd or a noble gas.", "properties": {"valence offset": {"bar": "missed, with a mean error in a change of 0.92 eV, against a bar of 0.35 and 1.76 for predicting no change", "least_change_taken_as_resolved": "0.95 eV"}, "conduction offset": {"bar": "missed, with a mean error in a change of 0.70 eV, against a bar of 0.35 and 1.42 for predicting no change", "least_change_taken_as_resolved": "0.95 eV"}}}, "known_limit": "Our DFT code often warns that a k-mesh, which is shifted off Γ, lacks the crystal's symmetry. For 107 bulk crystals with that warning, the HSE06 gaps were within 0.1 eV of VASP's. Its effect on the slabs is untested.", "warnings": ["Nothing tests how far the two crystals would react in time, or whether this interface could be grown. Other faces, endings or oxygen contents can give very different values."], "caution": "Some of these results are doubtful; see the notes after them.", "substrate": {"formula": "B2O3", "space_group": "P3_121", "lattice_lengths_A": [4.324, 4.324, 8.191], "face": "(01-11)", "cells_in_the_ending": 1, "outer_planes_before_relaxing": "BO₂, O at 0.6 Å, B₂O₂ at 1.1 Å, B₂O at 1.4 Å", "on_the_relaxed_bare_face": "each element's outermost atom lies at a depth of 0.0 Å for O and 0.5 Å for B", "hse06_gap_eV": 8.51, "r2scan_rvv10_gap_without_spin_orbit_coupling_eV": 7.38, "spin_orbit_coupling_included": false, "bare_ionisation_energy_eV": 9.67, "bare_electron_affinity_eV": 1.16}, "film": {"formula": "KLaS2", "space_group": "R-3m", "lattice_lengths_A": [4.272, 4.272, 21.785], "face": "(10-14)", "cells_in_the_ending": 1, "outer_planes_before_relaxing": "KLaS, S at 0.3 Å", "on_the_relaxed_bare_face": "each element's outermost atom lies at a depth of 0.0 Å for S, 0.0 Å for K and 0.2 Å for La", "note": "The lattice lengths are the unstrained crystal's, and the bare levels the strained film's.", "hse06_gap_eV": 3.45, "r2scan_rvv10_gap_without_spin_orbit_coupling_eV": 2.95, "spin_orbit_coupling_included": true, "bare_ionisation_energy_eV": 5.51, "bare_electron_affinity_eV": 2.07}, "fit": "2 cells of KLaS₂(10-14) on 2 of B₂O₃(01-11), with [1-210] along [2-1-10], in 77.9 Å² and 198 atoms; the film is strained by +2.6% and +1.2% in the plane and −0.6% along its normal", "values": {"valence_offset_eV": 2.7, "conduction_offset_eV": -2.37, "work_of_separation_J_per_m2": 0.69, "shortest_distance_across_A": 1.97, "interface_dipole_eV": -1.46, "alignment": "straddling (type I), with the lower conduction edge in KLaS₂ and the higher valence edge in KLaS₂"}, "standard_errors": {}, "definitions": {"valence_offset_eV": "The film's valence edge less the substrate's.", "conduction_offset_eV": "The film's conduction edge less the substrate's.", "work_of_separation_J_per_m2": "The energy to part the interface into two relaxed slabs, with the film still strained.", "shortest_distance_across_A": "The shortest distance between an atom of the substrate and one of the film.", "interface_dipole_eV": "How far joining raises the film's levels against the substrate's, from where a common vacuum level puts them."}, "search": ["the learned potential PET-MAD, with D3's dispersion, relaxed 32 placings, and has a work of separation of 0.67 J/m² for this one", "B₂O₃ ends, before relaxing and in one cell of its face, in BO₂, O at 0.6 Å, B₂O₂ at 1.1 Å, B₂O at 1.4 Å", "KLaS₂ ends, before relaxing and in one cell of its face, in KLaS, S at 0.3 Å"], "other_endings": [], "bonding": "shortest distance across 1.97 Å (S–B, the film's atom first); contacts within 1.17 times their covalent radii and 0.7 Å of both atoms' shortest: S–B 2.6 per nm² at 1.97–1.99 Å, La–O 6.4 per nm² at 2.46–3.01 Å, K–O 2.6 per nm² at 2.62–2.67 Å, La–B 1.3 per nm² at 3.11 Å", "structure": {"cell_A": [[4.324, 0.0, 0.0], [0.0, 18.013, 0.0], [0.0, 0.0, 48.0]], "symbols": "O B O O B O B O B O B O O B O O B O O B O B O B O B O O B O O B O O B O B O B O B O O B O O B O O B O B O B O B O O B O O B O O B O B O B O B O O B O O B O O B O B O B O B O O B O O B O O B O B O B O B O O B O O B O O B O B O B O B O O B O O B O O B O B O B O B O O B O O B O O B O B O B O B O O B O S K La S S K La S S K La S S K La S S K La S S K La S S K La S S K La S S K La S S K La S S K La S S K La S", "substrate_atoms": 150, "positions_from_the_learned_potential_A": [[2.57, 7.68, 7.34], [1.99, 8.81, 7.78], [0.46, 1.02, 7.63], [4.03, 5.94, 7.87], [3.13, 6.85, 8.29], [1.55, 4.59, 8.17], [0.19, 4.74, 8.25], [0.89, 8.75, 8.62], [2.34, 3.56, 8.59], [3.71, 3.67, 8.57], [0.72, 1.62, 8.84], [1.83, 2.39, 9.05], [2.82, 7.08, 9.62], [3.35, 0.27, 9.84], [0.05, 1.18, 9.97], [0.15, 5.86, 10.77], [3.41, 6.72, 10.8], [0.48, 8.85, 10.92], [1.85, 4.43, 11.39], [0.81, 5.23, 11.78], [3.7, 3.11, 11.83], [2.34, 3.25, 11.87], [2.84, 7.16, 11.98], [0.17, 2.05, 12.16], [1.54, 2.2, 12.22], [2.96, 0.07, 12.23], [4.0, 0.86, 12.63], [0.52, 5.51, 13.09], [3.35, 7.59, 13.18], [0.1, 8.44, 13.23], [2.26, 4.31, 14.18], [1.19, 5.16, 14.23], [2.69, 7.24, 14.33], [4.0, 2.88, 14.78], [2.96, 3.67, 15.18], [1.54, 1.54, 15.19], [0.17, 1.7, 15.25], [0.65, 5.6, 15.41], [2.33, 0.49, 15.57], [3.7, 0.65, 15.62], [2.96, 7.52, 15.64], [4.0, 8.31, 16.03], [2.69, 3.95, 16.49], [1.19, 6.03, 16.58], [2.26, 6.89, 16.64], [0.1, 2.75, 17.58], [3.35, 3.6, 17.64], [0.52, 5.69, 17.73], [1.84, 1.32, 18.19], [0.79, 2.1, 18.58], [1.53, 8.99, 18.6], [2.32, 0.13, 18.66], [2.81, 4.06, 18.81], [2.33, 7.94, 18.95], [3.69, 8.1, 19.03], [0.8, 5.97, 19.04], [1.83, 6.77, 19.45], [0.5, 2.36, 19.91], [3.4, 4.46, 19.96], [0.12, 5.33, 20.05], [2.26, 1.09, 20.87], [1.19, 1.96, 21.03], [2.77, 4.04, 21.11], [1.73, 8.85, 21.97], [2.88, 0.57, 21.98], [3.57, 7.45, 22.2], [2.19, 7.6, 22.16], [0.81, 2.36, 22.28], [0.07, 6.38, 22.41], [1.42, 6.51, 22.38], [3.11, 4.19, 22.4], [3.92, 5.19, 22.91], [2.55, 0.98, 23.22], [1.76, 2.21, 23.36], [2.64, 3.39, 23.38], [0.41, 16.68, 7.34], [4.15, 17.82, 7.78], [2.63, 10.03, 7.63], [1.87, 14.94, 7.87], [0.97, 15.86, 8.29], [3.71, 13.59, 8.17], [2.35, 13.75, 8.25], [3.05, 17.75, 8.62], [0.18, 12.57, 8.59], [1.55, 12.68, 8.57], [2.88, 10.63, 8.84], [3.99, 11.4, 9.05], [0.66, 16.09, 9.62], [1.19, 9.28, 9.84], [2.21, 10.19, 9.97], [2.31, 14.87, 10.77], [1.25, 15.73, 10.8], [2.65, 17.85, 10.92], [4.01, 13.43, 11.39], [2.98, 14.23, 11.78], [1.54, 12.12, 11.83], [0.18, 12.26, 11.87], [0.68, 16.16, 11.98], [2.33, 11.05, 12.16], [3.7, 11.21, 12.22], [0.8, 9.08, 12.23], [1.84, 9.87, 12.63], [2.69, 14.51, 13.09], [1.19, 16.6, 13.18], [2.26, 17.45, 13.23], [0.1, 13.31, 14.18], [3.35, 14.17, 14.23], [0.52, 16.25, 14.33], [1.84, 11.89, 14.78], [0.8, 12.68, 15.18], [3.7, 10.55, 15.19], [2.33, 10.7, 15.25], [2.81, 14.6, 15.41], [0.17, 9.5, 15.57], [1.54, 9.65, 15.62], [0.8, 16.53, 15.64], [1.84, 17.32, 16.03], [0.52, 12.96, 16.49], [3.35, 15.04, 16.58], [0.1, 15.89, 16.64], [2.26, 11.76, 17.58], [1.19, 12.61, 17.64], [2.69, 14.69, 17.73], [4.0, 10.33, 18.19], [2.94, 11.11, 18.58], [3.68, 17.98, 18.6], [0.16, 9.15, 18.66], [0.66, 13.05, 18.82], [0.16, 16.94, 18.96], [1.52, 17.1, 19.03], [2.98, 14.95, 19.04], [3.99, 15.77, 19.46], [2.64, 11.37, 19.89], [1.25, 13.43, 19.99], [2.31, 14.29, 20.05], [0.05, 10.14, 20.94], [3.29, 11.0, 21.04], [0.62, 13.05, 21.14], [3.94, 17.74, 21.76], [0.64, 9.68, 22.1], [1.44, 16.33, 22.08], [0.09, 16.54, 22.17], [2.83, 11.43, 22.24], [2.26, 15.33, 22.49], [3.61, 15.56, 22.71], [0.93, 13.18, 22.45], [1.88, 14.09, 22.92], [0.23, 10.12, 23.31], [3.7, 11.31, 23.39], [0.23, 12.55, 23.44], [3.49, 7.95, 40.66], [1.33, 1.5, 40.62], [1.33, 6.12, 40.42], [3.49, 4.1, 40.42], [1.32, 5.9, 37.64], [3.49, 8.42, 37.54], [3.49, 3.88, 37.56], [1.33, 1.92, 37.42], [3.49, 3.78, 34.66], [1.33, 6.29, 34.52], [1.33, 1.79, 34.52], [3.49, 8.81, 34.37], [1.33, 1.65, 31.62], [3.49, 4.16, 31.48], [3.49, 8.66, 31.48], [1.33, 6.68, 31.33], [3.5, 8.47, 28.57], [1.33, 2.0, 28.45], [1.33, 6.49, 28.47], [3.49, 4.47, 28.34], [1.34, 6.25, 25.66], [3.62, 8.49, 25.22], [3.49, 4.37, 25.46], [1.12, 2.26, 25.26], [3.49, 16.96, 40.66], [1.33, 10.5, 40.62], [1.33, 15.13, 40.42], [3.49, 13.11, 40.42], [1.32, 14.9, 37.64], [3.49, 17.43, 37.54], [3.49, 12.89, 37.56], [1.33, 10.92, 37.42], [3.49, 12.79, 34.66], [1.33, 15.3, 34.52], [1.33, 10.8, 34.52], [3.49, 17.81, 34.37], [1.33, 10.65, 31.62], [3.49, 13.17, 31.48], [3.49, 17.67, 31.48], [1.33, 15.68, 31.33], [3.48, 17.57, 28.64], [1.32, 11.04, 28.03], [1.32, 15.57, 28.46], [3.48, 13.65, 28.15], [1.31, 15.68, 25.66], [3.41, 17.97, 25.46], [3.46, 13.89, 25.21], [2.75, 11.3, 25.13]], "relaxed_positions_A": [[2.57, 7.68, 7.34], [1.99, 8.81, 7.78], [0.46, 1.02, 7.63], [4.03, 5.94, 7.87], [3.13, 6.85, 8.29], [1.55, 4.59, 8.17], [0.19, 4.74, 8.25], [0.89, 8.75, 8.62], [2.34, 3.56, 8.59], [3.71, 3.67, 8.57], [0.72, 1.62, 8.84], [1.83, 2.39, 9.05], [2.82, 7.08, 9.62], [3.35, 0.27, 9.84], [0.05, 1.18, 9.97], [0.15, 5.86, 10.77], [3.41, 6.72, 10.8], [0.48, 8.85, 10.92], [1.85, 4.43, 11.39], [0.81, 5.23, 11.78], [3.7, 3.11, 11.83], [2.34, 3.25, 11.87], [2.84, 7.16, 11.98], [0.17, 2.05, 12.16], [1.54, 2.2, 12.22], [2.96, 0.07, 12.23], [4.0, 0.86, 12.63], [0.52, 5.51, 13.09], [3.35, 7.59, 13.18], [0.1, 8.44, 13.23], [2.26, 4.31, 14.18], [1.19, 5.16, 14.23], [2.69, 7.24, 14.33], [4.0, 2.88, 14.78], [2.96, 3.67, 15.18], [1.54, 1.54, 15.19], [0.17, 1.7, 15.25], [0.65, 5.6, 15.41], [2.33, 0.49, 15.57], [3.7, 0.65, 15.62], [2.96, 7.52, 15.64], [4.0, 8.31, 16.03], [2.69, 3.95, 16.49], [1.19, 6.03, 16.58], [2.26, 6.89, 16.64], [0.1, 2.75, 17.58], [3.35, 3.6, 17.64], [0.52, 5.69, 17.73], [1.84, 1.32, 18.19], [0.79, 2.11, 18.59], [1.54, 9.01, 18.62], [2.33, 0.15, 18.69], [2.81, 4.06, 18.8], [2.34, 7.95, 18.97], [3.7, 8.1, 19.03], [0.8, 5.97, 19.04], [1.84, 6.77, 19.44], [0.51, 2.38, 19.91], [3.39, 4.45, 19.96], [0.11, 5.34, 20.04], [2.26, 1.09, 20.87], [1.2, 1.97, 21.04], [2.77, 4.03, 21.1], [1.72, 8.83, 21.94], [2.88, 0.56, 21.98], [3.57, 7.45, 22.17], [2.2, 7.59, 22.14], [0.81, 2.36, 22.28], [0.07, 6.37, 22.4], [1.43, 6.49, 22.35], [3.12, 4.19, 22.4], [3.92, 5.18, 22.9], [2.54, 0.97, 23.22], [1.76, 2.2, 23.37], [2.66, 3.38, 23.37], [0.41, 16.68, 7.34], [4.15, 17.82, 7.78], [2.63, 10.03, 7.63], [1.87, 14.94, 7.87], [0.97, 15.86, 8.29], [3.71, 13.59, 8.17], [2.35, 13.75, 8.25], [3.05, 17.75, 8.62], [0.18, 12.57, 8.59], [1.55, 12.68, 8.57], [2.88, 10.63, 8.84], [3.99, 11.4, 9.05], [0.66, 16.09, 9.62], [1.19, 9.28, 9.84], [2.21, 10.19, 9.97], [2.31, 14.87, 10.77], [1.25, 15.73, 10.8], [2.65, 17.85, 10.92], [4.01, 13.43, 11.39], [2.98, 14.23, 11.78], [1.54, 12.12, 11.83], [0.18, 12.26, 11.87], [0.68, 16.16, 11.98], [2.33, 11.05, 12.16], [3.7, 11.21, 12.22], [0.8, 9.08, 12.23], [1.84, 9.87, 12.63], [2.69, 14.51, 13.09], [1.19, 16.6, 13.18], [2.26, 17.45, 13.23], [0.1, 13.31, 14.18], [3.35, 14.17, 14.23], [0.52, 16.25, 14.33], [1.84, 11.89, 14.78], [0.8, 12.68, 15.18], [3.7, 10.55, 15.19], [2.33, 10.7, 15.25], [2.81, 14.6, 15.41], [0.17, 9.5, 15.57], [1.54, 9.65, 15.62], [0.8, 16.53, 15.64], [1.84, 17.32, 16.03], [0.52, 12.96, 16.49], [3.35, 15.04, 16.58], [0.1, 15.89, 16.64], [2.26, 11.76, 17.58], [1.19, 12.61, 17.64], [2.69, 14.69, 17.73], [4.0, 10.33, 18.19], [2.95, 11.11, 18.58], [3.7, 17.99, 18.62], [0.17, 9.16, 18.68], [0.66, 13.06, 18.81], [0.17, 16.94, 18.98], [1.53, 17.1, 19.03], [2.98, 14.95, 19.05], [4.0, 15.76, 19.46], [2.63, 11.38, 19.89], [1.25, 13.42, 19.99], [2.31, 14.29, 20.05], [0.04, 10.13, 20.93], [3.28, 10.99, 21.04], [0.62, 13.02, 21.13], [3.93, 17.71, 21.75], [0.62, 9.66, 22.09], [1.43, 16.32, 22.09], [0.08, 16.53, 22.18], [2.81, 11.41, 22.23], [2.25, 15.31, 22.5], [3.6, 15.54, 22.71], [0.92, 13.16, 22.46], [1.86, 14.07, 22.91], [0.2, 10.09, 23.3], [3.68, 11.29, 23.4], [0.22, 12.52, 23.43], [3.49, 7.97, 40.68], [1.34, 1.52, 40.64], [1.34, 6.14, 40.45], [3.5, 4.12, 40.44], [1.33, 5.92, 37.66], [3.5, 8.44, 37.56], [3.5, 3.9, 37.58], [1.34, 1.94, 37.44], [3.5, 3.8, 34.68], [1.34, 6.31, 34.54], [1.34, 1.81, 34.54], [3.5, 8.83, 34.39], [1.33, 1.67, 31.64], [3.5, 4.18, 31.5], [3.5, 8.68, 31.5], [1.34, 6.69, 31.35], [3.5, 8.46, 28.57], [1.33, 2.01, 28.48], [1.33, 6.51, 28.5], [3.48, 4.48, 28.33], [1.33, 6.26, 25.64], [3.62, 8.52, 25.26], [3.46, 4.38, 25.48], [1.13, 2.28, 25.26], [3.49, 16.97, 40.68], [1.34, 10.52, 40.64], [1.34, 15.15, 40.45], [3.5, 13.12, 40.44], [1.33, 14.92, 37.66], [3.5, 17.45, 37.56], [3.5, 12.91, 37.58], [1.34, 10.94, 37.44], [3.5, 12.81, 34.68], [1.34, 15.32, 34.54], [1.34, 10.81, 34.54], [3.5, 17.83, 34.39], [1.33, 10.67, 31.64], [3.5, 13.19, 31.5], [3.5, 17.69, 31.5], [1.34, 15.7, 31.35], [3.51, 17.57, 28.63], [1.33, 11.04, 28.07], [1.35, 15.59, 28.49], [3.52, 13.66, 28.14], [1.36, 15.7, 25.63], [3.43, 17.99, 25.48], [3.51, 13.9, 25.24], [2.72, 11.3, 25.12]], "largest_force_eV_per_A": 0.153}, "notes_on_the_results": {"warnings": ["The joined cell has rearranged, moving an atom of S in KLaS₂ by 1.4 Å, and another search could end elsewhere."]}, "run_times": ["structure search with the learned potential PET-MAD and D3 (198 atoms): 907 s on 16 vCPUs (AMD EPYC).", "r²SCAN+rVV10 potentials and edges of a bulk crystal in our DFT code, 2 runs (4 to 15 atoms): 5 to 7 s each on 16 vCPUs (AMD EPYC).", "HSE06 band edges of a bulk crystal in our DFT code, 2 runs (4 to 15 atoms): 8 to 14 s each on 16 vCPUs (AMD EPYC).", "r²SCAN+rVV10 relaxation of a slab in our DFT code, 3 runs (48 to 198 atoms): 92 to 1,717 s each on 16 vCPUs (Intel Xeon).", "r²SCAN+rVV10 single point of a slab in our DFT code, 3 runs (48 to 198 atoms): 63 to 420 s each on 16 vCPUs (AMD EPYC, Intel Xeon)."]}